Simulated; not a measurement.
{"series": "The (104)[010] symmetric tilt boundary in C11b crystals", "what_changes": "the crystal", "about": "These values are gathered from the members' own records, and the series may have further members that aren't given here. A pair of members is compared in the methods that have both. The methods disagree on it if two put it in opposite orders, each by more than any stated margin, and it's otherwise too close to tell if one is within that margin. Signs are counted likewise. A percentage is null where the mean size is within the margin. Agreement between methods doesn't show that they're right.", "quantities": [{"quantity": "the boundary's energy, in J/m²"}, {"quantity": "the work of separation, in J/m²"}, {"quantity": "the excess volume, in Å³/Å²", "methods_and_checks": ["DFT at 0 K in the DFT code, on the lowest form that a search with potentials found, but for any that was set aside. r²SCAN relaxed it, and PBEsol and RPBE are single points, scaled to their own bulk volumes. The boundary has the crystal's own composition. The parted faces keep the boundary's repeat, or a small multiple of it, with no larger reconstruction, and may keep part of the boundary. A larger repeat or a further search may find a weaker cut. Our energies of conducting compounds' boundaries have no lab check, as we found no usable measurement."], "members": [{"member": "MoSi2", "r²SCAN": 0.18}, {"member": "WSi2", "r²SCAN": 0.22}]}]}